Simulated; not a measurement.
{"formula": "Sr2Rh2Br", "space_group": "P6_3/mmc", "property": "magnetic ground state among collinear orders", "method": {"name": "r²SCAN+rVV10", "program": "dft", "known_error": "On metals with no moment on V to Ni or in an f shell in our tests, it told rightly whether a magnet has a net moment or is an antiferromagnet in 4 of 7, gave moments to 7 of 18 that have no magnetic order, and made weak magnets' moments several times too large. Its competing phases and elements may have used any of our builds. Put on one zero, their energies agreed within 0.13 meV per atom in nine of ten, but about one magnetic run in fifty ended in another state."}, "notes": ["The moments are spins alone, and a site's is that within a sphere whose radius is about 0.4 of its atom's shortest bond.", "r²SCAN+rVV10 can give a metal moments that are too large, or that the real one lacks, and can choose the wrong order."], "caution": "Some of these results are doubtful; see the notes after them.", "structure": {"cell": {"a": 4.286, "c": 17.138}, "sites": [["Sr", "4e", 0, 0, 0.1178], ["Rh", "4f", "1/3", "2/3", 0.5017], ["Br", "2c", "1/3", "2/3", 0.25]], "relaxed_in": "r²SCAN+rVV10", "starting_structure": "a guess, made by putting other elements into another crystal's structure, and relaxing or resizing it with learned potentials"}, "values": {"magnetic_order": "antiferromagnetic", "kind_of_order_is_decided_in_this_method": false, "net_moment_μB_per_formula_unit": 0.0, "site_moments_μB": {"Rh": [0.64, -0.64]}, "list_of_orders": [{"order": "the ground state's order (spins opposed in none of the Rh–Rh pairs at 2.47 Å and all at 8.51 Å)", "energy_meV_per_magnetic_atom": -1.3}, {"order": "parallel spins", "energy_meV_per_magnetic_atom": 0}, {"order": "spins opposed in 2/3 of the Rh–Rh pairs at 2.47 Å and all at 8.51 Å (0.2 μB on Rh)", "energy_meV_per_magnetic_atom": 45}, {"order": "spins opposed in 2/3 of the Rh–Rh pairs at 2.47 Å and half at 8.51 Å (0.2 μB on Rh)", "energy_meV_per_magnetic_atom": 45}]}, "ground_state": {"method": "r²SCAN+rVV10", "program": "dft", "energy_above_hull_meV_per_atom": 0}, "notes_on_the_results": {"notes": ["By their coarse meshes of k-points, the list's energies can be several meV off.", "The magnetic order is undecided, since the lowest states are too close to rank with confidence. One of them has a net moment of 1.2 μB per formula unit, and the values are for another. Spins are parallel out to 7.42 Å, and opposed in all of the Rh–Rh pairs at 8.51 Å and in none at 8.57 Å. The spins form alternating (001) layers, 8.6 Å apart.", "This is the lowest state found from 11 collinear starts. The list's distances and energies, per Rh, are from rougher runs with fewer k-points, on the structure relaxed from parallel spins. With the full k-points, and relaxed only where that promised a gain, this state lies 0.4 meV per Rh below parallel spins. Relaxing this order promised next to no gain, so its structure is the one to which the parallel start relaxed. The list leaves out further states, from +45 up.", "The ground state leaves out spin–orbit coupling, which is strong on Rh, and can change or remove the moments, and with them the order and any gap."]}}